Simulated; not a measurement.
{"material": "amorphous Ge₃₈Sb₁₄Te₃₂.₂S₁₅.₈", "family": "chalcogenide glasses", "design": {"Ge": 38, "As": 0, "Sb": 14, "Si": 0, "Ga": 0, "chalcogens": {"Te": 67, "S": 33}}, "nominal_atomic_percent": {"Ge": 38, "Sb": 14, "Te": 32.16, "S": 15.84}, "method": "One small cell of this glass, which a learned potential quenched from the melt. r²SCAN-D3 in the DFT code relaxed the atoms without spin, in a cell whose volume the potential had set, and HSE06 was run on the result. A gap lies between a cell's highest filled and lowest empty levels at Γ. The gap without tail states leaves about four orbitals per hundred atoms out of each band. The formation energy is from the elements' crystals, with no correction. The quench is many orders of magnitude faster than any real melt's, and the glass has no hydrogen or pores, so a deposited film may be denser or lighter. This composition may crystallise or unmix when it is really melted. In tests r²SCAN-D3 lowered the potential's resting cells by 20 to 75 meV/atom, so the potential's structures are approximate.", "check_against_measurements": "None of these values has been checked against measurements.", "atoms_in_the_cell": {"Ge": 31, "S": 13, "Sb": 12, "Te": 26}, "shows_crystalline_order": false, "formation_energy_ev_per_atom": 0.0, "r2scan_gap_ev": 0.41, "r2scan_gap_without_tail_states_ev": 1.05, "hse06_gap_ev": 0.649, "hse06_gap_without_tail_states_ev": 1.359, "relaxation": {"converged": true, "steps": 34, "energy_change_ev": -4.048, "largest_force_left_ev_per_angstrom": 0.051}, "structure_from_the_learned_potential": {"cubic_cell_side_angstrom": 13.454, "positions_angstrom": {"Ge": [[12.008, 4.778, 13.195], [1.713, 3.09, 1.188], [11.968, 1.497, 2.112], [11.246, 7.726, 5.628], [6.352, 6.019, 6.659], [11.612, 1.338, 5.633], [2.345, 1.524, 9.141], [4.89, 2.596, 12.051], [0.879, 9.301, 3.519], [4.127, 8.115, 6.361], [8.582, 13.411, 1.095], [5.886, 12.053, 12.043], [11.937, 3.184, 9.496], [6.876, 1.493, 2.014], [7.296, 7.866, 5.182], [12.529, 11.317, 5.828], [0.114, 0.159, 9.089], [4.689, 0.427, 1.665], [3.713, 9.685, 0.859], [10.906, 8.529, 10.96], [4.408, 3.033, 9.642], [4.708, 10.071, 10.944], [3.161, 6.621, 4.511], [5.131, 2.034, 6.238], [2.114, 10.018, 10.928], [7.973, 12.922, 5.09], [1.323, 4.844, 8.454], [0.017, 11.307, 10.102], [9.865, 9.377, 2.745], [7.664, 7.698, 9.268], [0.212, 7.409, 6.403]], "S": [[8.518, 9.101, 10.98], [0.393, 6.993, 8.571], [2.179, 10.883, 13.093], [5.43, 9.049, 4.687], [0.388, 3.885, 10.424], [13.12, 2.034, 3.941], [6.131, 2.606, 8.265], [11.581, 1.001, 9.772], [13.317, 13.354, 6.746], [4.918, 8.478, 12.607], [12.051, 8.567, 3.511], [1.246, 5.705, 5.303], [9.245, 13.32, 7.031]], "Sb": [[4.886, 11.441, 2.69], [2.807, 12.506, 4.495], [8.764, 4.642, 6.778], [7.035, 3.353, 0.043], [13.087, 9.026, 0.262], [3.786, 0.229, 12.621], [10.304, 5.445, 4.479], [9.052, 11.214, 8.244], [9.092, 1.628, 12.38], [7.047, 5.532, 10.824], [2.365, 7.531, 2.037], [7.525, 7.609, 12.825]], "Te": [[7.655, 2.181, 4.446], [3.299, 4.42, 13.061], [7.59, 13.378, 10.568], [5.488, 12.748, 6.463], [10.283, 3.436, 1.474], [5.125, 4.881, 4.574], [5.769, 9.526, 8.57], [9.88, 4.33, 10.739], [8.351, 6.895, 2.941], [0.191, 1.278, 0.085], [1.645, 9.738, 6.088], [3.856, 5.567, 9.321], [3.091, 1.823, 3.171], [3.52, 12.633, 8.972], [10.754, 7.261, 0.074], [10.549, 12.765, 2.673], [11.713, 11.05, 12.116], [0.202, 5.107, 1.993], [0.978, 7.704, 11.66], [10.039, 6.725, 8.273], [12.132, 3.715, 6.946], [9.174, 9.753, 5.549], [11.842, 10.176, 8.292], [0.657, 11.817, 2.762], [7.407, 11.109, 0.629], [2.402, 2.374, 6.668]]}}, "structure_relaxed_by_dft": {"cubic_cell_side_angstrom": 13.454, "positions_angstrom": {"Ge": [[11.997, 4.596, 13.12], [1.711, 3.385, 1.235], [11.784, 1.544, 2.27], [11.07, 7.535, 5.946], [6.32, 6.548, 6.754], [11.58, 0.972, 5.839], [1.967, 2.038, 9.318], [4.846, 2.426, 12.165], [0.772, 9.337, 3.202], [4.499, 8.818, 6.25], [8.417, 13.383, 1.166], [5.836, 11.862, 12.169], [12.047, 2.87, 9.606], [6.818, 1.573, 2.061], [7.43, 7.952, 5.023], [12.638, 11.447, 6.033], [0.413, 13.393, 9.282], [4.556, 0.653, 1.85], [4.014, 9.268, 0.461], [11.088, 8.304, 11.063], [4.328, 2.918, 9.767], [4.899, 10.405, 10.218], [3.319, 7.003, 4.804], [4.751, 2.188, 6.136], [2.219, 9.206, 10.26], [7.599, 12.944, 5.328], [2.06, 5.366, 7.571], [0.305, 10.948, 10.015], [10.229, 9.122, 2.642], [7.692, 7.902, 9.333], [0.044, 7.843, 6.809]], "S": [[8.255, 8.953, 11.297], [13.438, 6.109, 8.356], [2.342, 10.094, 12.475], [5.746, 9.237, 4.31], [0.619, 3.49, 10.388], [12.841, 2.058, 4.129], [5.802, 2.323, 8.221], [11.816, 0.673, 9.992], [0.184, 13.329, 6.985], [4.783, 7.786, 12.379], [12.254, 8.201, 3.483], [1.355, 6.018, 5.446], [8.724, 0.258, 7.247]], "Sb": [[4.527, 11.997, 3.391], [1.933, 12.853, 4.108], [8.372, 4.781, 7.122], [7.141, 3.258, 13.353], [0.109, 8.749, 13.435], [3.715, 0.045, 12.676], [10.105, 5.283, 4.768], [8.991, 12.045, 8.971], [9.198, 1.409, 12.5], [6.983, 5.471, 10.462], [2.47, 7.411, 2.24], [7.152, 7.279, 12.774]], "Te": [[7.595, 2.141, 4.521], [3.233, 4.408, 12.902], [7.291, 0.133, 10.732], [4.857, 12.722, 6.171], [10.232, 3.509, 1.518], [5.174, 5.145, 4.816], [6.83, 10.268, 8.162], [10.335, 4.206, 10.951], [8.565, 6.779, 2.913], [0.094, 1.515, 0.305], [1.69, 10.273, 5.557], [4.289, 5.591, 9.603], [3.082, 2.38, 3.166], [3.835, 12.7, 9.505], [10.949, 7.221, 0.106], [10.486, 12.755, 2.615], [12.028, 10.795, 12.112], [0.401, 5.451, 2.184], [0.395, 7.254, 11.089], [9.941, 6.835, 8.371], [11.808, 3.37, 7.071], [9.506, 9.654, 5.366], [11.981, 10.129, 8.258], [0.654, 11.6, 1.902], [7.306, 11.066, 0.767], [1.987, 2.753, 6.8]]}}, "run_times": ["a learned potential's quench at 0.5 K/ps in LAMMPS, 4 melts to a run, 4 runs (399 to 401 atoms): 6,459 to 6,501 s each on 4 vCPUs (AMD EPYC).", "a learned potential's quench of 6 small cells in LAMMPS (82 atoms): 160 s on 4 vCPUs (AMD EPYC).", "r²SCAN-D3 relaxation, 6 runs (76 to 82 atoms): 86 to 414 s each on 16 vCPUs (AMD EPYC, Intel Xeon).", "r²SCAN-D3 single point, 6 runs (76 to 82 atoms): 9 to 20 s each on 16 vCPUs (AMD EPYC, Intel Xeon).", "HSE06 single point, 6 runs (76 to 82 atoms): 24 to 40 s each on 16 vCPUs (AMD EPYC, Intel Xeon)."]}